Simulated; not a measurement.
{"material": "Fddd Sc₂Se₃(001) on Pnma YF₃(010)", "family": "junctions of semiconductors and insulators", "design": {"substrate": "YF3", "film": "Sc2Se3", "fit": 1}, "method": "One abrupt interface between two stoichiometric slabs in vacuum, at 0 K, with the film strained to the substrate. Indices are on the axes of each space group's standard setting. Each crystal was relaxed beforehand in r²SCAN+rVV10 in VASP. The learned potential PET-MAD ranked its faces and endings, and with D3 chose the arrangement, and but for magnetic metals and some other magnets set the film's thinning and inner displacements and each slab's far face, which DFT holds as they are. r²SCAN+rVV10 in our DFT code (PAW, 480 eV, dipole correction) relaxed up to 6 Å on each side of the interface, and the same atoms of each slab alone, for up to three pairs of endings. The values are those of the pair with the highest work of separation less the cost of its two cuts, which is the potential's less what the bare slabs gain in DFT. Band edges are those of the unstrained bulk crystals in HSE06, plus any spin–orbit shift from r²SCAN in VASP, lined up by the atoms' potentials in each slab's middle, and followed to the interface along any field there.", "check_against_measurements": {"summary": "The valence offsets were compared with published measurements on 103 pairs, whatever face was measured, and the conduction offsets on 40, many of them derived from measured gaps. They were 0.91 and 0.93 eV off (root mean square). Half of the valence offsets were within 0.38 eV, but 19 missed by over 1 eV, and the worst by 3.9 eV. Sorted afterwards, those with a face that is said to be made neutral by a partly filled plane, or with a warning of a field, did no better than predicting no change, and those with a gap of over 6 eV were about 1.2 eV off. The work and the dipole are unchecked. About a fifth of the library was added after this comparison: most of its magnets, ordered alloys and semimetals, every crystal of over 24 atoms, and those with Pr, Nd or a noble gas.", "properties": {"valence offset": {"bar": "missed, with a mean error in a change of 0.92 eV, against a bar of 0.35 and 1.76 for predicting no change", "least_change_taken_as_resolved": "0.95 eV"}, "conduction offset": {"bar": "missed, with a mean error in a change of 0.70 eV, against a bar of 0.35 and 1.42 for predicting no change", "least_change_taken_as_resolved": "0.95 eV"}}}, "known_limit": "Our DFT code often warns that a k-mesh, which is shifted off Γ, lacks the crystal's symmetry. For 107 bulk crystals with that warning, the HSE06 gaps were within 0.1 eV of VASP's. Its effect on the slabs is untested.", "warnings": ["Nothing tests how far the two crystals would react in time, or whether this interface could be grown. Other faces, endings or oxygen contents can give very different values."], "caution": "Some of these results are doubtful; see the notes after them.", "substrate": {"formula": "YF3", "space_group": "Pnma", "lattice_lengths_A": [6.37, 6.835, 4.34], "face": "(010)", "cells_in_the_ending": 1, "outer_planes_before_relaxing": "F₂, Y₂F₂ at 1.3 Å, F₂ at 2.6 Å", "on_the_relaxed_bare_face": "each element's outermost atom lies at a depth of 0.0 Å for F and 1.3 Å for Y", "hse06_gap_eV": 10.31, "r2scan_rvv10_gap_without_spin_orbit_coupling_eV": 8.72, "spin_orbit_coupling_included": true, "bare_ionisation_energy_eV": 10.79, "bare_electron_affinity_eV": 0.48}, "film": {"formula": "Sc2Se3", "space_group": "Fddd", "lattice_lengths_A": [7.689, 10.84, 23.003], "face": "(001)", "cells_in_the_ending": 1, "outer_planes_before_relaxing": "ScSe₂, Sc₂Se₂ at 1.9 Å", "on_the_relaxed_bare_face": "each element's outermost atom lies at a depth of 0.0 Å for Se and 0.3 Å for Sc", "note": "The lattice lengths are the unstrained crystal's, and the bare levels the strained film's.", "hse06_gap_eV": 1.25, "r2scan_rvv10_gap_without_spin_orbit_coupling_eV": 0.9, "spin_orbit_coupling_included": true, "bare_ionisation_energy_eV": 5.44, "bare_electron_affinity_eV": 4.19}, "fit": "2 cells of Sc₂Se₃(001) on 3 of YF₃(010), with [100] along [101], in 82.9 Å² and 224 atoms; the film is strained by +1.6% and −2.1% in the plane and +0.2% along its normal", "values": {"valence_offset_eV": 6.05, "conduction_offset_eV": -3.02, "work_of_separation_J_per_m2": 0.61, "shortest_distance_across_A": 2.03, "interface_dipole_eV": 0.7, "alignment": "straddling (type I), with the lower conduction edge in Sc₂Se₃ and the higher valence edge in Sc₂Se₃"}, "standard_errors": {}, "definitions": {"valence_offset_eV": "The film's valence edge less the substrate's.", "conduction_offset_eV": "The film's conduction edge less the substrate's.", "work_of_separation_J_per_m2": "The energy to part the interface into two relaxed slabs, with the film still strained.", "shortest_distance_across_A": "The shortest distance between an atom of the substrate and one of the film.", "interface_dipole_eV": "How far joining raises the film's levels against the substrate's, from where a common vacuum level puts them."}, "search": ["the learned potential PET-MAD, with D3's dispersion, relaxed 32 placings, and has a work of separation of 0.69 J/m² for this one", "YF₃ ends, before relaxing and in one cell of its face, in F₂, Y₂F₂ at 1.3 Å, F₂ at 2.6 Å", "Sc₂Se₃ ends, before relaxing and in one cell of its face, in ScSe₂, Sc₂Se₂ at 1.9 Å"], "other_endings": [], "bonding": "shortest distance across 2.03 Å (Sc–F, the film's atom first); contacts within 1.17 times their covalent radii and 0.7 Å of both atoms' shortest: Sc–F 3.6 per nm² at 2.03–2.10 Å, Se–Y 4.8 per nm² at 3.09–3.30 Å", "structure": {"cell_A": [[4.34, 6.37, 0.0], [-8.679, 6.37, 0.0], [0.0, 0.0, 56.0]], "symbols": "F F Y Y F F F F F F Y Y F F F F F F Y Y F F F F F F Y Y F F F F F F Y Y F F F F F F Y Y F F F F F F Y Y F F F F F F Y Y F F F F F F Y Y F F F F F F Y Y F F F F F F Y Y F F F F F F Y Y F F F F F F Y Y F F F F F F Y Y F F F F F F Y Y F F F F F F Y Y F F F F F F Y Y F F F F F F Y Y F F F F Sc Se Se Sc Se Se Sc Se Se Sc Sc Se Se Sc Se Se Sc Se Se Sc Sc Se Se Sc Se Se Sc Se Se Sc Sc Se Se Sc Se Se Sc Se Se Sc Sc Se Se Sc Se Se Sc Se Se Sc Sc Se Se Sc Se Se Sc Se Se Sc Sc Se Se Sc Se Se Sc Se Se Sc Sc Se Se Sc Se Se Sc Se Se Sc", "substrate_atoms": 144, "positions_from_the_learned_potential_A": [[-1.57, 10.56, 6.64], [-0.6, 7.38, 6.64], [-4.68, 5.56, 7.91], [-1.83, 8.74, 7.91], [-3.89, 9.69, 7.87], [-2.61, 6.5, 7.87], [-0.55, 7.42, 9.23], [-1.62, 10.61, 9.23], [-3.82, 11.7, 10.06], [-2.69, 8.51, 10.06], [-4.07, 7.21, 11.36], [-2.45, 10.39, 11.36], [-0.37, 9.42, 11.36], [-6.14, 6.23, 11.37], [-2.68, 8.5, 12.64], [-3.83, 11.68, 12.64], [-1.66, 10.61, 13.51], [-0.51, 7.43, 13.51], [-4.61, 5.54, 14.78], [-1.9, 8.72, 14.78], [-3.97, 9.69, 14.78], [-2.54, 6.5, 14.78], [-0.51, 7.43, 16.06], [-1.66, 10.61, 16.06], [-3.83, 11.68, 16.92], [-2.68, 8.5, 16.92], [-4.07, 7.2, 18.2], [-2.44, 10.39, 18.2], [-0.37, 9.42, 18.2], [-6.14, 6.24, 18.2], [-2.68, 8.5, 19.48], [-3.83, 11.68, 19.48], [-1.66, 10.61, 20.34], [-0.51, 7.43, 20.34], [-4.59, 5.55, 21.61], [-1.89, 8.74, 21.57], [-3.97, 9.71, 21.63], [-2.55, 6.51, 21.61], [-0.58, 7.38, 22.9], [-1.63, 10.68, 22.92], [-3.75, 11.81, 23.96], [-2.71, 8.63, 23.67], [-3.86, 7.31, 25.06], [-2.27, 10.49, 25.08], [-0.19, 9.52, 25.1], [-5.49, 5.94, 25.55], [-2.34, 8.57, 26.05], [-3.63, 11.74, 26.46], [2.77, 4.19, 6.64], [-4.94, 7.38, 6.64], [-4.68, 11.93, 7.91], [-6.17, 8.74, 7.91], [0.45, 3.32, 7.87], [-6.95, 6.5, 7.87], [-4.89, 7.42, 9.23], [2.72, 4.24, 9.23], [0.52, 5.33, 10.06], [-7.03, 8.51, 10.06], [0.27, 0.84, 11.36], [1.89, 4.02, 11.36], [-4.71, 9.42, 11.36], [2.54, 6.23, 11.37], [-7.02, 8.5, 12.64], [0.51, 5.31, 12.64], [2.68, 4.24, 13.51], [-4.85, 7.43, 13.51], [-4.61, 11.91, 14.78], [-6.24, 8.72, 14.78], [0.37, 3.32, 14.78], [-6.88, 6.5, 14.78], [-4.85, 7.43, 16.06], [2.68, 4.24, 16.06], [0.51, 5.31, 16.92], [-7.02, 8.5, 16.92], [0.27, 0.83, 18.2], [1.9, 4.02, 18.2], [-4.71, 9.42, 18.2], [2.54, 6.24, 18.2], [-7.02, 8.5, 19.48], [0.51, 5.31, 19.48], [2.68, 4.24, 20.34], [-4.85, 7.43, 20.34], [-4.6, 11.89, 21.65], [-6.25, 8.7, 21.62], [0.38, 3.3, 21.64], [-6.89, 6.5, 21.64], [-4.86, 7.42, 22.98], [2.72, 4.18, 23.01], [0.48, 5.28, 23.92], [-7.12, 8.38, 23.72], [-0.19, 0.84, 25.27], [1.85, 3.7, 25.11], [-4.73, 9.38, 25.3], [2.39, 5.84, 25.38], [-7.12, 8.09, 26.2], [-0.15, 6.73, 27.0], [-1.57, 4.19, 6.64], [-0.6, 1.01, 6.64], [-0.34, 5.56, 7.91], [-1.83, 2.38, 7.91], [-3.89, 3.32, 7.87], [1.73, 6.5, 7.87], [-0.55, 1.05, 9.23], [-1.62, 4.24, 9.23], [-3.82, 5.33, 10.06], [-2.69, 2.14, 10.06], [0.27, 7.21, 11.36], [-2.45, 4.02, 11.36], [-0.37, 3.05, 11.36], [-1.8, 6.23, 11.37], [-2.68, 2.13, 12.64], [-3.83, 5.31, 12.64], [-1.66, 4.24, 13.51], [-0.51, 1.06, 13.51], [-0.27, 5.54, 14.78], [-1.9, 2.35, 14.78], [-3.97, 3.32, 14.78], [1.8, 6.5, 14.78], [-0.51, 1.06, 16.06], [-1.66, 4.24, 16.06], [-3.83, 5.31, 16.92], [-2.68, 2.13, 16.92], [0.27, 7.2, 18.2], [-2.44, 4.02, 18.2], [-0.37, 3.05, 18.2], [-1.8, 6.24, 18.2], [-2.68, 2.13, 19.48], [-3.83, 5.31, 19.48], [-1.66, 4.24, 20.34], [-0.51, 1.06, 20.34], [-0.25, 5.51, 21.59], [-1.9, 2.33, 21.55], [-3.98, 3.33, 21.6], [1.8, 6.45, 21.64], [-0.65, 0.99, 23.0], [-1.62, 4.21, 22.86], [-3.76, 5.34, 23.79], [-2.79, 2.11, 23.57], [0.23, 7.24, 24.98], [-2.42, 3.95, 24.91], [-0.33, 3.13, 25.09], [-1.85, 6.2, 25.04], [-2.32, 1.89, 25.88], [-2.13, 4.44, 26.98], [-2.2, 8.81, 48.99], [-4.25, 10.31, 49.36], [-0.16, 7.29, 49.35], [-5.46, 8.8, 47.49], [-3.32, 7.17, 47.35], [-5.43, 4.06, 47.34], [-7.63, 5.62, 47.49], [-0.04, 7.25, 45.54], [-4.36, 10.36, 45.53], [-2.2, 8.8, 45.44], [-3.29, 2.43, 43.59], [-1.13, 10.36, 43.56], [-3.28, 7.25, 43.56], [-4.37, 5.61, 41.7], [-4.38, 10.37, 41.67], [-0.02, 7.24, 41.67], [-2.2, 8.8, 41.64], [-3.31, 7.18, 39.79], [-5.44, 4.05, 39.79], [-3.29, 2.43, 39.75], [2.14, 5.62, 37.83], [-0.02, 7.23, 37.79], [-4.39, 10.37, 37.79], [-1.12, 5.61, 35.93], [-5.45, 4.05, 35.91], [-3.29, 7.18, 35.91], [-3.29, 2.43, 35.88], [-4.37, 10.43, 34.02], [-0.04, 7.17, 34.02], [2.14, 5.62, 33.99], [-1.12, 5.62, 32.06], [-3.29, 7.17, 32.08], [-1.15, 10.39, 32.1], [-2.24, 8.76, 30.11], [-0.06, 7.22, 30.22], [-4.39, 10.4, 30.18], [-4.37, 5.55, 30.18], [-1.19, 10.4, 28.29], [-3.38, 7.13, 28.32], [-1.17, 5.6, 28.33], [-0.03, 2.44, 48.99], [-2.08, 3.94, 49.36], [-6.67, 7.29, 49.35], [-3.29, 2.43, 47.49], [3.19, 7.17, 47.35], [1.08, 4.06, 47.34], [-1.12, 5.62, 47.49], [-6.55, 7.25, 45.54], [-2.2, 3.99, 45.53], [-0.03, 2.43, 45.44], [-5.46, 8.8, 43.59], [1.04, 3.99, 43.56], [-1.11, 0.88, 43.56], [2.14, 5.61, 41.7], [-2.21, 4.0, 41.67], [-6.53, 7.24, 41.67], [-0.03, 2.43, 41.64], [3.2, 7.18, 39.79], [1.07, 4.05, 39.79], [-5.46, 8.8, 39.75], [-4.37, 5.62, 37.83], [-6.53, 7.23, 37.79], [-2.22, 4.0, 37.79], [-7.63, 5.61, 35.93], [1.06, 4.05, 35.91], [3.22, 7.18, 35.91], [-5.46, 8.8, 35.88], [-2.2, 4.06, 34.02], [-6.55, 7.17, 34.02], [-4.37, 5.62, 33.99], [-7.63, 5.62, 32.1], [-1.11, 0.82, 32.07], [1.07, 4.08, 32.05], [0.01, 2.47, 30.13], [-6.5, 7.23, 30.25], [-2.19, 3.99, 30.24], [2.12, 5.66, 30.11], [1.07, 4.06, 28.23], [-1.0, 0.85, 28.33], [-7.59, 5.64, 28.51]], "relaxed_positions_A": [[-1.57, 10.56, 6.64], [-0.6, 7.38, 6.64], [-4.68, 5.56, 7.91], [-1.83, 8.74, 7.91], [-3.89, 9.69, 7.87], [-2.61, 6.5, 7.87], [-0.55, 7.42, 9.23], [-1.62, 10.61, 9.23], [-3.82, 11.7, 10.06], [-2.69, 8.51, 10.06], [-4.07, 7.21, 11.36], [-2.45, 10.39, 11.36], [-0.37, 9.42, 11.36], [-6.14, 6.23, 11.37], [-2.68, 8.5, 12.64], [-3.83, 11.68, 12.64], [-1.66, 10.61, 13.51], [-0.51, 7.43, 13.51], [-4.61, 5.54, 14.78], [-1.9, 8.72, 14.78], [-3.97, 9.69, 14.78], [-2.54, 6.5, 14.78], [-0.51, 7.43, 16.06], [-1.66, 10.61, 16.06], [-3.83, 11.68, 16.92], [-2.68, 8.5, 16.92], [-4.07, 7.2, 18.2], [-2.44, 10.39, 18.2], [-0.37, 9.42, 18.2], [-6.14, 6.24, 18.2], [-2.68, 8.5, 19.48], [-3.83, 11.68, 19.48], [-1.66, 10.61, 20.34], [-0.51, 7.43, 20.34], [-4.6, 5.55, 21.63], [-1.9, 8.75, 21.58], [-3.97, 9.72, 21.6], [-2.55, 6.52, 21.59], [-0.61, 7.4, 22.88], [-1.63, 10.66, 22.92], [-3.75, 11.81, 23.94], [-2.76, 8.63, 23.64], [-3.86, 7.28, 25.07], [-2.3, 10.46, 25.1], [-0.18, 9.56, 25.07], [-5.5, 5.92, 25.48], [-2.21, 8.47, 25.96], [-3.63, 11.74, 26.43], [2.77, 4.19, 6.64], [-4.94, 7.38, 6.64], [-4.68, 11.93, 7.91], [-6.17, 8.74, 7.91], [0.45, 3.32, 7.87], [-6.95, 6.5, 7.87], [-4.89, 7.42, 9.23], [2.72, 4.24, 9.23], [0.52, 5.33, 10.06], [-7.03, 8.51, 10.06], [0.27, 0.84, 11.36], [1.89, 4.02, 11.36], [-4.71, 9.42, 11.36], [2.54, 6.23, 11.37], [-7.02, 8.5, 12.64], [0.51, 5.31, 12.64], [2.68, 4.24, 13.51], [-4.85, 7.43, 13.51], [-4.61, 11.91, 14.78], [-6.24, 8.72, 14.78], [0.37, 3.32, 14.78], [-6.88, 6.5, 14.78], [-4.85, 7.43, 16.06], [2.68, 4.24, 16.06], [0.51, 5.31, 16.92], [-7.02, 8.5, 16.92], [0.27, 0.83, 18.2], [1.9, 4.02, 18.2], [-4.71, 9.42, 18.2], [2.54, 6.24, 18.2], [-7.02, 8.5, 19.48], [0.51, 5.31, 19.48], [2.68, 4.24, 20.34], [-4.85, 7.43, 20.34], [-4.6, 11.9, 21.68], [-6.24, 8.72, 21.64], [0.39, 3.32, 21.61], [-6.9, 6.51, 21.61], [-4.88, 7.41, 22.96], [2.74, 4.19, 23.0], [0.49, 5.32, 23.9], [-7.11, 8.42, 23.7], [-0.2, 0.83, 25.29], [1.86, 3.69, 25.14], [-4.68, 9.37, 25.31], [2.43, 5.8, 25.37], [-7.09, 8.07, 26.16], [-0.14, 6.65, 26.96], [-1.57, 4.19, 6.64], [-0.6, 1.01, 6.64], [-0.34, 5.56, 7.91], [-1.83, 2.38, 7.91], [-3.89, 3.32, 7.87], [1.73, 6.5, 7.87], [-0.55, 1.05, 9.23], [-1.62, 4.24, 9.23], [-3.82, 5.33, 10.06], [-2.69, 2.14, 10.06], [0.27, 7.21, 11.36], [-2.45, 4.02, 11.36], [-0.37, 3.05, 11.36], [-1.8, 6.23, 11.37], [-2.68, 2.13, 12.64], [-3.83, 5.31, 12.64], [-1.66, 4.24, 13.51], [-0.51, 1.06, 13.51], [-0.27, 5.54, 14.78], [-1.9, 2.35, 14.78], [-3.97, 3.32, 14.78], [1.8, 6.5, 14.78], [-0.51, 1.06, 16.06], [-1.66, 4.24, 16.06], [-3.83, 5.31, 16.92], [-2.68, 2.13, 16.92], [0.27, 7.2, 18.2], [-2.44, 4.02, 18.2], [-0.37, 3.05, 18.2], [-1.8, 6.24, 18.2], [-2.68, 2.13, 19.48], [-3.83, 5.31, 19.48], [-1.66, 4.24, 20.34], [-0.51, 1.06, 20.34], [-0.26, 5.53, 21.62], [-1.89, 2.33, 21.56], [-3.98, 3.34, 21.58], [1.79, 6.46, 21.61], [-0.65, 1.0, 23.0], [-1.6, 4.2, 22.84], [-3.75, 5.33, 23.75], [-2.81, 2.1, 23.54], [0.17, 7.28, 24.99], [-2.4, 3.93, 24.9], [-0.32, 3.12, 25.07], [-1.85, 6.16, 24.99], [-2.33, 1.86, 25.84], [-2.1, 4.42, 26.94], [-2.21, 8.79, 48.97], [-4.26, 10.3, 49.34], [-0.17, 7.28, 49.34], [-5.47, 8.78, 47.48], [-3.32, 7.15, 47.34], [-5.44, 4.05, 47.33], [-7.64, 5.6, 47.48], [-0.05, 7.23, 45.52], [-4.37, 10.34, 45.52], [-2.21, 8.78, 45.43], [-3.3, 2.42, 43.57], [-1.13, 10.34, 43.55], [-3.29, 7.23, 43.55], [-4.38, 5.6, 41.69], [-4.39, 10.35, 41.65], [-0.03, 7.22, 41.66], [-2.21, 8.78, 41.63], [-3.32, 7.17, 39.77], [-5.45, 4.03, 39.77], [-3.3, 2.41, 39.73], [2.13, 5.6, 37.82], [-0.03, 7.22, 37.78], [-4.4, 10.35, 37.78], [-1.12, 5.6, 35.92], [-5.46, 4.04, 35.9], [-3.3, 7.17, 35.9], [-3.3, 2.41, 35.86], [-4.37, 10.41, 34.01], [-0.05, 7.16, 34.0], [2.13, 5.6, 33.98], [-1.13, 5.6, 32.07], [-3.31, 7.14, 32.01], [-1.15, 10.38, 32.04], [-2.25, 8.74, 30.08], [-0.08, 7.19, 30.17], [-4.4, 10.38, 30.16], [-4.39, 5.53, 30.13], [-1.22, 10.38, 28.22], [-3.37, 7.11, 28.24], [-1.17, 5.56, 28.32], [-0.04, 2.42, 48.97], [-2.09, 3.93, 49.34], [-6.68, 7.28, 49.34], [-3.3, 2.41, 47.48], [3.19, 7.15, 47.34], [1.07, 4.05, 47.33], [-1.13, 5.6, 47.48], [-6.56, 7.23, 45.52], [-2.2, 3.97, 45.52], [-0.04, 2.41, 45.43], [-5.47, 8.78, 43.57], [1.04, 3.97, 43.55], [-1.12, 0.86, 43.55], [2.13, 5.6, 41.69], [-2.22, 3.98, 41.65], [-6.54, 7.22, 41.66], [-0.04, 2.41, 41.63], [3.19, 7.17, 39.77], [1.06, 4.03, 39.77], [-5.47, 8.78, 39.73], [-4.38, 5.6, 37.82], [-6.53, 7.22, 37.78], [-2.23, 3.98, 37.78], [-7.63, 5.6, 35.92], [1.05, 4.04, 35.9], [3.21, 7.17, 35.9], [-5.47, 8.78, 35.86], [-2.2, 4.04, 34.01], [-6.56, 7.16, 34.0], [-4.38, 5.6, 33.98], [-7.64, 5.6, 32.1], [-1.12, 0.79, 32.02], [1.07, 4.07, 32.01], [0.01, 2.44, 30.12], [-6.51, 7.2, 30.21], [-2.19, 3.97, 30.21], [2.12, 5.65, 30.08], [1.06, 4.04, 28.19], [-1.01, 0.84, 28.27], [-7.61, 5.61, 28.49]], "largest_force_eV_per_A": 0.069}, "notes_on_the_results": {"warnings": ["The joined cell has rearranged, moving an atom of F in YF₃ by 2.0 Å, and another search could end elsewhere.", "The crystals have begun to react or mix, and the values include that. These atoms have lost at least half of their shortest bonds to their own crystal, and are bonded to the other: 2 F of YF₃ (from Y to Sc)."]}, "run_times": ["structure search with the learned potential PET-MAD and D3 (224 atoms): 656 s on 16 vCPUs (AMD EPYC).", "r²SCAN+rVV10 potentials and edges of a bulk crystal in our DFT code, 2 runs (16 to 20 atoms): 5 to 9 s each on 16 vCPUs (AMD EPYC).", "HSE06 band edges of a bulk crystal in our DFT code (16 atoms): 9 s on 16 vCPUs (Intel Xeon).", "HSE06 band edges of a bulk crystal in our DFT code (20 atoms): 35 s on 60 vCPUs (AMD EPYC).", "r²SCAN+rVV10 relaxation of a slab in our DFT code, 3 runs (80 to 224 atoms): 81 to 814 s each on 16 vCPUs (AMD EPYC, Intel Xeon).", "r²SCAN+rVV10 single point of a slab in our DFT code, 3 runs (80 to 224 atoms): 59 to 289 s each on 16 vCPUs (AMD EPYC, Intel Xeon)."]}